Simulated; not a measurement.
{"series": "Pairs of Al on a site of Sc with a defect on a site of O in bixbyite Sc2O3, at the charge 0", "what_changes": "the partner", "about": "These values are gathered from the members' own records, and the series may have further members that aren't given here. A pair of members is compared in the methods that have both. The methods disagree on it if two put it in opposite orders, each by more than any stated margin, and it's otherwise too close to tell if one is within that margin. Signs are counted likewise. A percentage is null where the mean size is within the margin. Agreement between methods doesn't show that they're right.", "quantities": [{"quantity": "the relaxation volume, in Å³", "methods_and_checks": ["Plane-wave PAW DFT, from supercells' stresses, with each method on its own lattice. Against measurements, and as a share of their mean size, HSE06 missed the volumes of 12 dopants in Si, Ge, GaAs and diamond by 20% on average, the pressure shifts of 16 levels in Si, Ge, GaAs and InP by 19%, and the traceless dipoles of 6 defects in Si and diamond by 26%, with every clear sign right. Most of those levels' shifts are largely the band's own. No other host was checked, and so no oxide or nitride."], "members": [{"member": "F on a site of O", "HSE06": -5.4, "DD-r²SCAN": -5.8, "r²SCAN": -5.5}, {"member": "N on a site of O", "HSE06": -5.8, "DD-r²SCAN": -5.9, "r²SCAN": -5.9}, {"member": "a vacancy of O", "HSE06": -7.6, "DD-r²SCAN": -7.7, "r²SCAN": -7.5}], "agreement": {"margin": 0.7, "all methods": {"on_each_member's_sign": {"agree": 3, "disagree": 0}, "on_each_pair's_order": {"agree": 2, "disagree": 0, "too_close_to_tell": 1}}, "DD-r²SCAN against HSE06": {"on_each_member's_sign": {"agree": 3, "disagree": 0}, "on_each_pair's_order": {"agree": 2, "disagree": 0, "too_close_to_tell": 1}, "mean_difference": -0.2, "mean_absolute_difference_as_percent_of_the_mean_size": 3.2, "mean_absolute_difference_in_changes_between_members_as_percent_of_their_mean_size": 13.6}, "r²SCAN against HSE06": {"on_each_member's_sign": {"agree": 3, "disagree": 0}, "on_each_pair's_order": {"agree": 2, "disagree": 0, "too_close_to_tell": 1}, "mean_difference": -0.0333, "mean_absolute_difference_as_percent_of_the_mean_size": 1.6, "mean_absolute_difference_in_changes_between_members_as_percent_of_their_mean_size": 9.1}}}]}